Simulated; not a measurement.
{"series": "Thermal ALD on ε-TaN(10-11) from TaBr5", "what_changes": "the co-reactant", "about": "These values are gathered from the members' own records, and the series may have further members that aren't given here. A pair of members is compared in the methods that have both. The methods disagree on it if two put it in opposite orders, each by more than any stated margin, and it's otherwise too close to tell if one is within that margin. Signs are counted likewise. A percentage is null where the mean size is within the margin. Agreement between methods doesn't show that they're right.", "quantities": [{"quantity": "the width of the film's window of self-limited growth up to 400 °C, in K (25 for each temperature in it)", "methods_and_checks": ["Our own mean-field simulations of thermal ALD on one face of the film, every 25 °C from 50 to 650 °C, with rate constants from plane-wave DFT: rev-vdW-DF2's structures and vibrations, and each functional's single points. Doses are 10 Pa of the precursor for 2 s and 100 Pa of each co-reactant for 10 s. optB88-vdW is close kin to rev-vdW-DF2, and RPBE has no dispersion, which can give a molecule a false barrier to landing. The model has only the film's own surface and buries free carbon only where a quantity says so, so it can miss the decomposition that ends a real window. It assumes that by-products never return, so that an uphill cycle can run, that a dose of Si or B limits itself, and that just one layer of a compound film can react in a cycle, and mixes freely. It also assumes that H and a co-reactant's own species don't crowd the precursor's, though in DFT's layers they do. Many windows rest on that, so a note gives rev-vdW-DF2's value with shared crowding where it differs. Each cycle has its own list of steps, whose choice can change a carbon-bearing precursor's growth hundreds of times, and decide whether there is any. A full layer can jam, since a step's products need their whole size in it, which can give a false lack of growth. Growth can be very sensitive to those sizes: making one residue 7% smaller cut one cycle's a hundredfold, and giving fragments that differ only in H their own sizes, in place of one, moved some onsets by over 200 K, in several functionals alike. Growth counts as the film's where it's near its composition, the precursor doesn't go on depositing with its residues, and no one foreign solid stays favoured, with over one atom a nm² of its foreign elements on the face, through all the doses (in unlimited growth, the precursor's) of the last cycle, or of most of the last ones where they swing. One usually is after some dose, so a real film may be impure. Growth doesn't count as self-limited where a longer dose of the precursor, or of a co-reactant with Al or Zn, was found to raise the deposit steeply, to several layers. All four functionals put every checked deposition from a halide, a carbonyl or RuO4 too far uphill, by about half of its enthalpy's mean size, so a lack of growth, or etching, may be false even where they agree. This model missed our pass mark against published processes (70% of each outcome right, and temperatures within 50 K, better than guessing their median and 75% in order). So did an earlier version, whose cases guided its changes. It ran at its own doses, on flat faces, and is fitted to no case, but wasn't built blind to any. Growth counted, self-limited or not, at any temperature that the paper tried, unless one foreign solid stayed favoured. The figures are rev-vdW-DF2's. Its new cases are too few for a pass. Of 6 processes that grew the metal, it grew it in 3, but all of those are just old cases with one more dose. In 6 that grew an oxide or a nitride, it grew no metal, but nothing else either. For 7 precursors, its temperatures of decomposition were a mean 219 K from the published ones (42% of the absolute temperature; +162 K with its sign), or 120 K (23%; +40 K) if their carbon can become graphite, against 85 K for guessing their median. Many of the published ones are only upper bounds, and one is disputed. On the old cases, which are no test of the changes, it grew the metal in 19 of the 24 that did (RPBE in 4, and rev-vdW-DF2 in 2 if every adsorbate crowds every other), and wrongly in 3 of the 11 that didn't. It was off by 78 K (16%; +58 K) in 18 lowest reported temperatures of growth, against 47 K for guessing, and by 267 K (50%; +255 K) in 8 of decomposition, or 126 K (24%; +37 K) with graphite, against 86 K. Temperatures outside 50 to 650 °C count as those ends, and without graphite 9 of the 15 precursors didn't decompose below 650 °C. Most of the processes that grew the metal burn the ligands of Ru, Rh or Ir, and none confirms the model's growth from a chloride, or of a silicide or an aluminide. The model also missed our pass mark on published processes for Co, Cu, Ni, Pt, W and four nitrides, with no silicide or aluminide among them. They were listed beforehand, but the model was then changed after runs on closely related cycles, and a few weren't calculated. In rev-vdW-DF2 it grew the metal in 13 of 15 that did (7 if every adsorbate crowds every other, and 4 in RPBE), though two of those were only a Cu precursor's own decomposition. The count stayed at 13 until more of nitrogen's steps were added, which made it 14, but that came after these results had been seen, so the gain is no test. It grew the metal in just 2 of 12 more that had been set aside as poorer tests. It grew a conducting nitride in 2 of 10 that did, and only from 450 °C. Of 28 that gave an oxide, another nitride or nothing, it wrongly grew the conductor in 11 (4 with that crowding), and nothing in 14. With O₂ or O₃ as the only co-reactant, all 12 processes of Co, Cu, Ni and W really gave oxides, but it gave the metal in 7. It was off by a mean 122 K (23% of the absolute temperature; +89 K with its sign) in 11 lowest reported temperatures of growth, most of all on the nitrides, against 79 K for guessing their median. In 11 temperatures of decomposition, many only bounds and none on Cu or Ni, it was off by 264 K (51%; +264 K), or 135 K (26%; +84 K) with graphite, against 66 K. Those figures count as 650 °C the 2 that didn't grow below that, and the 7 that didn't decompose (1 with graphite)."], "members": [{"member": "(CH3)2NNH2", "note": "On a nitride the model has only some of the states through which a real cycle may run, and the metal has to lose its halogens and organic ligands before it joins the film. That can decide the outcome, so a lack of growth may be false.", "rev-vdW-DF2": 0.0, "r²SCAN+rVV10": 0.0, "optB88-vdW": 0.0, "RPBE": 0.0}, {"member": "(CH3)3CNH2", "note": "On a nitride the model has only some of the states through which a real cycle may run, and the metal has to lose its halogens and organic ligands before it joins the film. That can decide the outcome, so a lack of growth may be false. Up to 400 °C the film is etched as TaBr4 in only some functionals (400 °C in rev-vdW-DF2), so that may be their error.", "rev-vdW-DF2": 0.0, "r²SCAN+rVV10": 0.0, "optB88-vdW": 0.0, "RPBE": 0.0}, {"member": "H2 and then NH3", "note": "On a nitride the model has only some of the states through which a real cycle may run, and the metal has to lose its halogens and organic ligands before it joins the film. That can decide the outcome, so a lack of growth may be false. In rev-vdW-DF2 at 300 to 400 °C a dose converts or removes nearly all of the main solid in the one layer within reach, so with a deeper reach it might go on.", "rev-vdW-DF2": 0.0, "r²SCAN+rVV10": 0.0, "optB88-vdW": 0.0, "RPBE": 0.0}, {"member": "N2H4", "note": "On a nitride the model has only some of the states through which a real cycle may run, and the metal has to lose its halogens and organic ligands before it joins the film. That can decide the outcome, so a lack of growth may be false. In rev-vdW-DF2 at 200 to 400 °C a dose converts or removes nearly all of the main solid in the one layer within reach, so with a deeper reach it might go on.", "rev-vdW-DF2": 0.0, "r²SCAN+rVV10": 0.0, "optB88-vdW": 0.0, "RPBE": 0.0}, {"member": "NH3", "note": "On a nitride the model has only some of the states through which a real cycle may run, and the metal has to lose its halogens and organic ligands before it joins the film. That can decide the outcome, so a lack of growth may be false. In rev-vdW-DF2 at 325 to 400 °C a dose converts or removes nearly all of the main solid in the one layer within reach, so with a deeper reach it might go on.", "rev-vdW-DF2": 0.0, "r²SCAN+rVV10": 0.0, "optB88-vdW": 0.0, "RPBE": 0.0}, {"member": "NH3 and then H2", "note": "On a nitride the model has only some of the states through which a real cycle may run, and the metal has to lose its halogens and organic ligands before it joins the film. That can decide the outcome, so a lack of growth may be false. In rev-vdW-DF2 at 275 to 400 °C a dose converts or removes nearly all of the main solid in the one layer within reach, so with a deeper reach it might go on.", "rev-vdW-DF2": 0.0, "r²SCAN+rVV10": 0.0, "optB88-vdW": 0.0, "RPBE": 0.0}], "agreement": {"margin": 25.0, "all methods but RPBE": {"on_each_member's_sign": {"agree": 0, "disagree": 0, "too_close_to_tell": 6}, "on_each_pair's_order": {"agree": 0, "disagree": 0, "too_close_to_tell": 15}}, "all methods": {"on_each_member's_sign": {"agree": 0, "disagree": 0, "too_close_to_tell": 6}, "on_each_pair's_order": {"agree": 0, "disagree": 0, "too_close_to_tell": 15}}, "r²SCAN+rVV10 against rev-vdW-DF2": {"on_each_member's_sign": {"agree": 0, "disagree": 0, "too_close_to_tell": 6}, "on_each_pair's_order": {"agree": 0, "disagree": 0, "too_close_to_tell": 15}, "mean_difference": 0.0, "mean_absolute_difference_as_percent_of_the_mean_size": null, "mean_absolute_difference_in_changes_between_members_as_percent_of_their_mean_size": null}, "optB88-vdW against rev-vdW-DF2": {"on_each_member's_sign": {"agree": 0, "disagree": 0, "too_close_to_tell": 6}, "on_each_pair's_order": {"agree": 0, "disagree": 0, "too_close_to_tell": 15}, "mean_difference": 0.0, "mean_absolute_difference_as_percent_of_the_mean_size": null, "mean_absolute_difference_in_changes_between_members_as_percent_of_their_mean_size": null}, "RPBE against rev-vdW-DF2": {"on_each_member's_sign": {"agree": 0, "disagree": 0, "too_close_to_tell": 6}, "on_each_pair's_order": {"agree": 0, "disagree": 0, "too_close_to_tell": 15}, "mean_difference": 0.0, "mean_absolute_difference_as_percent_of_the_mean_size": null, "mean_absolute_difference_in_changes_between_members_as_percent_of_their_mean_size": null}}}]}